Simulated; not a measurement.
{"formula": "Ba3YRhO6", "space_group": "R-3c", "property": "lattice thermal conductivity", "of": {"temperature_K": 300}, "method": {"name": "the phonons' Boltzmann equation with three-phonon, four-phonon and isotope scattering, and wave-like tunnelling between branches, on forces from r²SCAN", "program": "The DFT code, phono3py 4.13 and FourPhonon 1.3, with our own scripts for the force constants", "known_error": "In our test of r²SCAN near 300 K on 44 crystals that are bonded in three dimensions, it lay typically 13% above single crystals' measured values and 50% above polycrystals', and one in ten was off by a factor of 2."}, "notes": ["The crystal is taken as perfectly ordered, and any mixing of its elements on one kind of site, as in a solid solution, would usually lower the conductivity, and greatly if their masses differ widely.", "The conductivity is a mean over directions, for the perfect lattice as it is at 0 K, whether or not that survives to this temperature.", "The force constants were fitted to the forces in 64 randomly displaced supercells, with Born charges found by perturbation theory with r²SCAN.", "The strongest bonds set the cubic forces' share, which says little of a loosely held atom.", "The carriers' medians are weighted by the heat that each mode carries, and that of the free path needn't be the product of the other two. These medians follow whichever modes still carry the heat, so more scattering can raise them.", "Branches are counted from the lowest at each wavevector.", "The phonons' mesh has 375 wavevectors, and a listed mode's share of the heat is that of all its equivalent wavevectors together. The modes nearest Γ also stand for the longer waves that the mesh misses, so their shares, and those of the lowest frequencies, depend on the mesh.", "Tunnelling between branches is in the conductivity, and is left out of the shares of the heat and of the medians.", "Wavevectors q are in the reciprocal axes of the conventional cell.", "The remaining notes are on the crystal's structure and ground state.", "In our tests on compounds of Rh, Ir, Pd, Pt or Au with oxygen or a halogen, the gap in r²SCAN was typically 30 to 50% narrower than HSE06's, which may itself be too wide."], "values": {"conductivity_W_per_m_K": 6.0, "conductivity_by_axis_W_per_m_K": {"a": 4.7, "b": 4.7, "c": 8.6}, "isotopically_pure_conductivity_W_per_m_K": 6.0, "conductivity_in_100_nm_grains_W_per_m_K": 4.1, "conductivity_by_axis_within_one_100_nm_grain_W_per_m_K": {"a": 3.0, "b": 3.0, "c": 6.4}, "frequency_below_which_heat_is_carried_in_100_nm_grains_cm-1": {"50%": 76, "90%": 234}, "percent_of_heat_by_the_lowest_three_branches_in_100_nm_grains": 50, "lattice_thermal_diffusivity_mm2_per_s": 2.7, "isochoric_heat_capacity_MJ_per_m3_K": 2.19, "heat_carriers": {"median_free_path_nm": 32, "median_speed_km_per_s": 2.7, "median_lifetime_ps": 11, "percent_of_heat_capacity_that_carries_half_the_heat": 1.2}, "frequency_below_which_heat_is_carried_cm-1": {"50%": 60, "90%": 185}, "percent_of_heat_by_frequency_cm-1": {"0 to 50": 43, "50 to 100": 28, "100 to 150": 13, "150 to 200": 8, "200 to 250": 3, "250 to 300": 1, "over 300": 4}, "percent_of_heat_by_branch": {"1": 20, "2": 22, "3": 22, "4": 2, "5": 1, "6": 0, "7 to 66": 32}, "modes_that_carry_the_most_heat": [{"branch": 3, "at": "q = (1/5, 0, 0)", "equivalent_wavevectors": 6, "frequency_cm-1": 38, "speed_km_per_s": 5.0, "lifetime_ps": 41, "percent_of_heat": 6.7}, {"branch": 1, "at": "q = (1/5, 0, 0)", "equivalent_wavevectors": 6, "frequency_cm-1": 20, "speed_km_per_s": 2.7, "lifetime_ps": 71, "percent_of_heat": 3.4}, {"branch": 3, "at": "q = (0, 0, 1/5)", "equivalent_wavevectors": 2, "frequency_cm-1": 34, "speed_km_per_s": 5.6, "lifetime_ps": 49, "percent_of_heat": 2.6}, {"branch": 3, "at": "q = (1/5, 0, 1/5)", "equivalent_wavevectors": 6, "frequency_cm-1": 49, "speed_km_per_s": 4.9, "lifetime_ps": 21, "percent_of_heat": 2.6}, {"branch": 3, "at": "q = (0, 1/5, 1/5)", "equivalent_wavevectors": 6, "frequency_cm-1": 47, "speed_km_per_s": 4.8, "lifetime_ps": 20, "percent_of_heat": 2.5}, {"branch": 2, "at": "q = (1/5, 0, 0)", "equivalent_wavevectors": 6, "frequency_cm-1": 21, "speed_km_per_s": 2.7, "lifetime_ps": 50, "percent_of_heat": 2.4}, {"branch": 2, "at": "q = (0, 1/5, 1/5)", "equivalent_wavevectors": 6, "frequency_cm-1": 30, "speed_km_per_s": 3.0, "lifetime_ps": 48, "percent_of_heat": 2.3}, {"branch": 2, "at": "q = (1/5, 0, 1/5)", "equivalent_wavevectors": 6, "frequency_cm-1": 29, "speed_km_per_s": 3.0, "lifetime_ps": 48, "percent_of_heat": 2.3}], "heat_capacity_weighted_anharmonic_linewidth_percent_of_frequency": 1.7, "cubic_forces_at_classical_thermal_displacements_percent_of_harmonic": 15, "four_phonon_percent_of_heat_carrying_phonons_scattering": 4, "tunnelling_percent_of_conductivity": 6}, "structure": {"cell": {"a": 10.295, "c": 11.566}, "sites": [["Ba", "18e", 0.3677, 0, 0.25], ["Y", "6a", 0, 0, 0.25], ["Rh", "6b", 0, 0, 0], ["O", "36f", 0.0187, 0.1684, 0.3864]], "relaxed_in": "r²SCAN", "starting_structure": "a guess, made by putting other elements into another crystal's structure, and relaxing or resizing it with learned potentials"}, "ground_state": {"method": "r²SCAN", "program": "dft", "energy_above_hull_meV_per_atom": 0, "magnetic_order": "none"}, "notes_on_the_results": {"notes": ["The conductivity would be 5% higher without four-phonon scattering, and unchanged in the relaxation-time approximation.", "Our own correction for the longest sound waves, which phono3py's mesh samples poorly, gives 12% of the conductivity.", "The grains' walls are taken to scatter every phonon. The conductivity in grains includes 0.37 W/(m K) of tunnelling, which was calculated again with the walls' scattering added to the modes' widths. The values by axis within one grain include tunnelling.", "Tunnelling isn't calculated again for the mean values without four-phonon scattering and with one isotope of each element, but is held at 0.37 W/(m K).", "By the fitted force constants, the lowest optical mode at Γ is 85 cm⁻¹, moving the atoms mostly perpendicular to c, with 95% of its kinetic energy on Ba; and the lowest mode of the waves that double the cell, at q = (1/2, 0, 1/2), is 60 cm⁻¹, moving the atoms mostly perpendicular to c, with 69% of its kinetic energy on Ba, 11% on Y and 10% on O. A mode can be low because its atoms are heavy, so these shares needn't show which atom is held most loosely.", "A separate calculation of its harmonic spectrum, by frozen waves, found no imaginary mode at its own wavevectors."]}, "run_times": {"this_property": ["Drawing of randomly displaced supercells: 3 s on 4 vCPUs (AMD EPYC).", "r²SCAN single point, 68 runs: from 8 s (66 atoms, 4 k-points) to 33 s (110 atoms, 2×2×2 k-mesh) on 16 vCPUs (AMD EPYC), summing to 18 min.", "r²SCAN DFPT permittivity and Born charges with their ground state (22 atoms, 54 k-points, further k-points of its own for the field's response): 16 s on 16 vCPUs (AMD EPYC).", "phono3py and FourPhonon, phonon Boltzmann transport with three-phonon scattering and randomly sampled four-phonon processes, after a fit of force constants to given forces (22 atoms, 375 three-phonon q-points): 6.8 min on 16 vCPUs (AMD EPYC).", "Together these used 6.7 vCPU-hours."]}}